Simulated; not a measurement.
{"series": "Adsorption of water and the alcohols, ROH, on Ge(110), with one H on each top Ge atom", "what_changes": "the group R", "about": "These values are gathered from the members' own records, and the series may have further members that aren't given here. A pair of members is compared in the methods that have both. The methods disagree on it if two put it in opposite orders, each by more than any stated margin, and it's otherwise too close to tell if one is within that margin. Signs are counted likewise. A percentage is null where the mean size is within the margin. Agreement between methods doesn't show that they're right.", "quantities": [{"quantity": "adsorption energy, in eV", "methods_and_checks": ["Plane-wave PAW DFT, with one adsorbate in a periodic slab's cell. A learned potential proposed the poses, r²SCAN+rVV10 relaxed the best, and the other functionals took its lowest structure, which they relaxed again on metals and left as it was elsewhere, so another form may be lower in them. Each value is for the lowest structure found in which the adsorbate stays whole, counted from the clean slab and the free adsorbate, and is negative for binding. A member that reacted in every start, or in effect in its lowest structure, is missing. Reactions weren't searched for and no barrier was calculated, so a member with no remark on a lower product may be only metastable too. Members can also differ in their cell, as each one's coverage shows, and unlike surfaces in their slab's thickness and in how fully they're ended."], "members": [{"member": "H2O", "note": "0.7 per nm²; no bond to the surface; its class is unchecked against measurements", "r²SCAN+rVV10": -0.15, "rev-vdW-DF2": -0.12, "RPBE-D3": -0.13, "HSE06-D3": -0.13, "ωB97M-V": -0.14}, {"member": "MeOH", "note": "0.7 per nm²; no bond to the surface; its class is unchecked against measurements", "r²SCAN+rVV10": -0.23, "rev-vdW-DF2": -0.2, "RPBE-D3": -0.21, "HSE06-D3": -0.22, "ωB97M-V": -0.24}, {"member": "EtOH", "note": "0.7 per nm²; no bond to the surface; its class is unchecked against measurements", "r²SCAN+rVV10": -0.26, "rev-vdW-DF2": -0.23, "RPBE-D3": -0.25, "HSE06-D3": -0.26, "ωB97M-V": -0.28}], "agreement": {"margin": 0.05, "all methods": {"on_each_member's_sign": {"agree": 3, "disagree": 0}, "on_each_pair's_order": {"agree": 2, "disagree": 0, "too_close_to_tell": 1}}, "rev-vdW-DF2 against r²SCAN+rVV10": {"on_each_member's_sign": {"agree": 3, "disagree": 0}, "on_each_pair's_order": {"agree": 2, "disagree": 0, "too_close_to_tell": 1}, "mean_difference": 0.03, "mean_absolute_difference_as_percent_of_the_mean_size": 14.1, "mean_absolute_difference_in_changes_between_members_as_percent_of_their_mean_size": 0.0}, "RPBE-D3 against r²SCAN+rVV10": {"on_each_member's_sign": {"agree": 3, "disagree": 0}, "on_each_pair's_order": {"agree": 2, "disagree": 0, "too_close_to_tell": 1}, "mean_difference": 0.0167, "mean_absolute_difference_as_percent_of_the_mean_size": 7.8, "mean_absolute_difference_in_changes_between_members_as_percent_of_their_mean_size": 9.1}, "HSE06-D3 against r²SCAN+rVV10": {"on_each_member's_sign": {"agree": 3, "disagree": 0}, "on_each_pair's_order": {"agree": 2, "disagree": 0, "too_close_to_tell": 1}, "mean_difference": 0.01, "mean_absolute_difference_as_percent_of_the_mean_size": 4.7, "mean_absolute_difference_in_changes_between_members_as_percent_of_their_mean_size": 18.2}, "ωB97M-V against r²SCAN+rVV10": {"on_each_member's_sign": {"agree": 3, "disagree": 0}, "on_each_pair's_order": {"agree": 2, "disagree": 0, "too_close_to_tell": 1}, "mean_difference": -0.00667, "mean_absolute_difference_as_percent_of_the_mean_size": 6.2, "mean_absolute_difference_in_changes_between_members_as_percent_of_their_mean_size": 27.3}}}]}